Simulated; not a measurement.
{"property": "local vibrational modes of a defect", "host": "α-Al₂O₃", "formula": "Al2O3", "defect": "Ga on a site of Al paired with Si on a site of Al", "symbol": "Ga_Al–Si_Al", "charge": "+1", "space_group_of_the_host": "R-3c", "series": ["Local modes of Si on a site of Al paired with another defect, in α-Al₂O₃", "Local modes of Ga_Al–Si_Al in α-Al₂O₃, by charge", "Local modes of Ga_Al–Si_Al(+1) across hosts"], "method": "Every value is calculated by DFT, and not measured, in the plane-wave PAW program VASP 6.6.1, and is in the meta-GGA r²SCAN unless it's under another method's name. The cell has 80 sites, on the lattice of r²SCAN in our DFT code, with one mean-value k-point, a cutoff of 500 eV and the PAW files Al, Ga_d_GW, O_GW_new and Si. Its charge has a uniform background, and its forces no correction for that. Each run began with a rough one in PBEsol, from neutral atoms, whose mismatch in charge can set off a BRMIX warning there. The form and spin that it starts from were the lowest at this charge in HSE06, in a search of many sites, shapes and spins in our DFT code, on an earlier build, in which this charge is stable for some Fermi levels. That leaves out states whose carrier spreads into the host's bands. Such a search misses a lower form in about 4% of cases. r²SCAN relaxed that start, and moved the light atom (Si#1) by ±0.02 Å along three axes. The other force constants began as the perfect supercell's in r²SCAN, with guessed springs for new bonds. Those that a local mode needs were then calculated, by further moves along it, until at least 95% of it lay along calculated moves. That analysis is by our own code. To compare methods, the screened hybrid HSE06 and the GGAs PBEsol and RPBE were each set to relax the defect in that cell, and to move one light atom there along its stiffest axis. All keep that one lattice. Each method's own would change its values. There is no dispersion term, spin–orbit coupling, temperature or zero-point expansion of the lattice.", "lab_check": "For modes of heavier atoms, r²SCAN passed a check against 45 measured lines in semiconductors, with none in an oxide. It found no mode for one. Its harmonic values of the rest were 2.0% off on average and 9% at worst, and its changes between defects in one host were 8% off, with the right sign in 269 of the 270 that were over 3%. HSE06 was about 2% off, and PBEsol and RPBE 3 to 4% too low. Over both H and heavier atoms, 45 isotope shifts were 4.6% off. Most of the measured lines were read in abstracts, reviews and tables, and no mode in a gap of the host's bands was among them.", "known_error": "In 95 defects in oxides, nitrides and other crystals with wide gaps, a cell of about twice this size changed local modes by 0.5% on average and 2.6% at most, but for one that relaxed otherwise. A 2×2×2 k-mesh changed those of about 120 defects by 0.2% on average and 3% at most. Harder PAW files at 950 eV changed 115 defects' modes by 0.5% on average and 7% at most. Moving every atom changed three defects' by at most 0.2%. A mode near a band's edge can count as local in one cell and not in another, and one can be missed if it's weakly localised, above all in a gap, or if it lies mostly on a displaced neighbour. Under 1,000 cm⁻¹ HSE06's values, which come from its forces, are now and then rough. ", "definitions": "A local mode here lies outside the perfect crystal's phonon bands (over 1% above their top, or in a gap and 2.5% clear of them), and has at least 30% of its kinetic energy on the light atoms and their neighbours. The defect's other atoms may have modes of their own, which are given apart, and only where they were calculated and lie over 2% above the bands. The point group is that of the atoms within about 3 Å of the defect, to 0.05 Å. Modes that it makes degenerate are given as one, at their mean, since the cell's shape and its k-points can split them, and can lower the point group too. Wavenumbers are harmonic unless they're called anharmonic, and are for each element's commonest isotope. Whether a mode shows in infrared absorption or Raman scattering isn't calculated. A light atom's force constants and own wavenumbers are with every other atom held, along its three principal axes, and aren't lines of a spectrum. Its quartiles are those of the wavenumbers among which its kinetic energy along that axis is shared once all atoms move. Inside the host's bands these are rough, since they rest mostly on the perfect crystal's force constants, and are no sharp lines. A small v is a vacancy.", "structure_in_r²SCAN": {"shape": "One Ga lies on a 6-fold site of Al, with 6 O at 1.88 to 2.17 Å. One Si lies on a 6-fold site of Al, with 6 O at 1.75 to 1.88 Å. Those two atoms are 3.60 Å apart.", "point_group": "C1", "atoms_Å": {"Si#1": "0.000 0.000 0.000", "O#2": "0.828 -1.313 0.814", "O#3": "-1.550 -0.085 0.842", "O#4": "0.704 1.389 0.840", "O#5": "-0.706 1.218 -1.229", "O#6": "1.414 0.002 -1.232", "O#7": "-0.706 -1.225 -1.242", "Ga#8": "2.412 -1.367 2.302"}, "largest_force_left_eV/Å": 0.004}, "electrons_in_r²SCAN": {"net_spin_μB": 0, "least_gap_within_one_spin_at_the_k_point_eV": 7.54, "energies_of_other_net_spins_above_it_unrelaxed_eV": {"2 μB": 7.54}}, "top_of_the_host's_phonon_bands_in_r²SCAN": "877 cm⁻¹, from the force constants of a perfect cell of 190 sites. Those lack the long-range field of the longest longitudinal optical waves, which may lie higher, or in a gap. Without that field a gap among the optical bands can also close, and a mode in it then isn't listed.", "local_modes": "In r²SCAN none was found about Si#1, whose motion is shared among the host's own modes, or only weakly localised.", "light_atoms_in_r²SCAN": [{"atom": "Si#1", "neighbours_Å": {"O#2": 1.753, "O#3": 1.766, "O#4": 1.77, "O#5": 1.869, "O#6": 1.876, "O#7": 1.882}, "principal_axes": [{"axis": "-0.55 0.81 -0.20", "force_constant_eV/Å²": 29.6, "own_wavenumber_cm⁻¹": 537, "quartiles_cm⁻¹": [340, 520, 640]}, {"axis": "0.83 0.54 -0.14", "force_constant_eV/Å²": 28.4, "own_wavenumber_cm⁻¹": 525, "quartiles_cm⁻¹": [330, 510, 610]}, {"axis": "0.00 0.25 0.97", "force_constant_eV/Å²": 26.2, "own_wavenumber_cm⁻¹": 505, "quartiles_cm⁻¹": [340, 470, 590]}]}], "own_wavenumber_of_Si#1_along_its_stiffest_axis": {"by_method_cm⁻¹": {"r²SCAN": 537, "HSE06": 541, "PBEsol": 532, "RPBE": 533}, "methods'_range_as_%_of_their_mean": 1.7}, "bonds_by_method_Å": {"mean from Si#1 to O#2, O#3 and O#4": {"r²SCAN": 1.763, "HSE06": 1.761, "PBEsol": 1.767, "RPBE": 1.766}}, "host_crystal": {"primitive_cell_Å": ["-4.7596 0.0000 0.0000", "2.3798 -4.1219 0.0000", "-2.3798 1.3740 4.3321"], "supercell_matrices": {"80 sites": [[-2, -2, 0], [-2, 0, 0], [0, 0, -2]]}}, "run_times": ["r²SCAN relaxation, force constants and local modes, in VASP, in the small cell (80 atoms): 610 s on 16 vCPUs (AMD EPYC).", "HSE06 relaxation and displacements, in VASP, in the small cell (80 atoms): 815 s on 16 vCPUs (AMD EPYC).", "PBEsol relaxation and displacements, in VASP, in the small cell (80 atoms): 114 s on 16 vCPUs (Intel Xeon).", "RPBE relaxation and displacements, in VASP, in the small cell (80 atoms): 229 s on 16 vCPUs (AMD EPYC).", "r²SCAN single point at another spin, in VASP, in the small cell (80 atoms): 206 s on 16 vCPUs (AMD EPYC)."]}